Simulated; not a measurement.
{"formula": "FrLi(NH2)2", "space_group": "P6_222", "property": "effective masses", "method": {"name": "r²SCAN without spin–orbit coupling or phonons, as the bare bands' conductivity masses, averaged over each edge's carriers at 300 K", "program": "The DFT code and BoltzTraP2 26.3.1"}, "notes": ["A carrier's mass is the harmonic mean over directions.", "The distance to the next band is the least at one k-point, among the states within 0.1 eV of the edge.", "Spin–orbit coupling on its heavy atoms can change the masses markedly.", "The remaining notes are on the crystal's structure and ground state.", "Nearly all the compounds of Fr from which the hull is built are copies of like elements' compounds, so a missing competing phase is likelier than usual.", "The gap in r²SCAN is typically 20 to 30% too narrow, by our tests."], "caution": "Some of these results are doubtful; see the notes after them.", "values": {"electron_mass_mₑ": 0.4, "electron_density_of_states_mass_mₑ": 0.39, "effective_density_of_conduction_states_at_300_K_per_cm3": 6.1e+18, "conduction_bottom_at": "Γ", "distance_to_the_next_conduction_band_eV": 1.55, "hole_mass_mₑ": 5.0, "hole_masses_by_direction_mₑ": {"in the ab plane": 40, "along c": 1.8}, "hole_density_of_states_mass_mₑ": 13, "effective_density_of_valence_states_at_300_K_per_cm3": 1.2e+21, "valence_top_at": "M", "distance_to_the_next_valence_band_eV": 0.13}, "structure": {"cell": {"a": 6.431, "c": 8.409}, "sites": [["Fr", "3c", 0.5, 0, 0], ["Li", "3b", 0, 0, 0.5], ["N", "6i", 0.1414, 0.2828, 0], ["H", "12k", 0.0933, 0.397, 0.0504]], "relaxed_in": "r²SCAN", "starting_structure": "a guess, made by putting other elements into another crystal's structure, with its cell estimated from like compounds, by learned potentials and a fit to DFT's volumes"}, "ground_state": {"method": "r²SCAN", "program": "dft", "energy_above_hull_meV_per_atom": 0, "magnetic_order": "none"}, "notes_on_the_results": {"notes": ["The valence band comes within 0.02 eV of its top at Γ too."], "on_the_method": {"known_error": "We have no test on bands as narrow as its holes', whose masses depend strongly on the functional, and whose real carriers often hop as small polarons, while in our tests the electrons' masses of 12 semiconductors were 8% off HSE06's."}}, "run_times": {"this_property": ["r²SCAN single point with band energies (24 atoms, 48 k-points, bands at 24 k-points): 34 s on 4 vCPUs (Intel Xeon).", "r²SCAN single point with band energies, 4 runs (24 atoms, 48 k-points): from 22 s (bands at 121 k-points) to 81 s (bands at 320 k-points) on 16 vCPUs (Intel Xeon), summing to 3.3 min.", "BoltzTraP2, band interpolation and Boltzmann transport (24 atoms, 5 bands, 234 irreducible k-points): 3 s on 4 vCPUs (AMD EPYC).", "Together these used 55 vCPU-minutes."]}}